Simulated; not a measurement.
{"formula": "Au2HfTe3", "space_group": "C2/m", "property": "Seebeck coefficient against doping and temperature", "of": {"carriers": "electrons"}, "method": {"name": "Boltzmann equation at a constant relaxation time, on HSE06's bands with spin–orbit coupling, as our own script fitted them to its levels and r²SCAN's", "program": "The DFT code and BoltzTraP2 26.3.1", "known_error": "In our tests on 16 doped crystals with gaps under 1 eV in r²SCAN, it missed 66 measured coefficients by 20 μV/K in the median, and nine in ten by under 70. Our checks add no k-points between the lines that a note describes, so a value can occasionally be off by several times what they show, above all where many bands cross near an edge, as in a supercell."}, "notes": ["Each mass is that of one parabolic band with as many electrons and the same conductivity or Seebeck coefficient. Those are of the electrons alone, and count the undoped crystal's own among them.", "The values without an axis are for grains of all orientations side by side. In so low a symmetry the axes are the conductivity's principal ones, which are found anew at each doping and temperature.", "While one sign of carrier conducts, the coefficient depends on how the relaxation time changes with energy, and not on its length. The second set of values has scattering in proportion to the density of states, which in doped crystals missed measurements by more, nearly always falling short, and sometimes had the wrong sign.", "The highest power factor is sought among the dopings of 10¹⁷ to 10²¹ per cm³ that give the coefficient the carriers' own sign, and leave the Fermi level within 0.5 eV of the gap.", "Doping only moves the Fermi level in the static crystal's bands, which is crude at 10²¹ per cm³. Phonon drag and polarons are left out, and whether the crystal can be so doped or so heated isn't calculated.", "The remaining notes are on the crystal's structure and ground state.", "Without spin–orbit coupling, a narrow gap in r²SCAN+rVV10 of a compound of Sb, Te, Hg or Tl can be too wide as well as too narrow."], "structure": {"cell": {"a": 20.597, "b": 4.187, "c": 7.5, "beta": 96.11}, "sites": [["Au", "4i", 0.0498, 0, 0.1507], ["Au", "4i", 0.2962, 0, 0.5438], ["Hf", "4i", 0.3537, 0, 0.9352], ["Te", "4i", 0.0938, 0, 0.8218], ["Te", "4i", 0.2457, 0, 0.1924], ["Te", "4i", 0.4248, 0, 0.6236]], "relaxed_in": "r²SCAN+rVV10", "starting_structure": "a guess, made by putting other elements into another crystal's structure, and relaxing or resizing it with learned potentials"}, "values": {"net_doping_per_cm3": [1e+18, 1e+19, 1e+20, 1e+21], "seebeck_coefficient_microvolt_per_K": {"300 K": [-566, -370, -191, -53], "600 K": [-643, -465, -271, -92], "900 K": [-157, -447, -309, -117]}, "seebeck_coefficient_with_scattering_by_density_of_states_microvolt_per_K": {"300 K": [-484, -289, -122, -48], "600 K": [-567, -408, -222, -76], "900 K": [4, -374, -272, -96]}, "seebeck_coefficient_by_axis_microvolt_per_K": {"best conducting": {"300 K": [-584, -388, -202, -49], "600 K": [-649, -468, -272, -86], "900 K": [-161, -445, -304, -108]}, "second": {"300 K": [-548, -353, -180, -58], "600 K": [-636, -463, -271, -99], "900 K": [-126, -445, -314, -128]}, "third": {"300 K": [-556, -360, -181, -56], "600 K": [-642, -460, -268, -95], "900 K": [-199, -455, -310, -121]}}, "conductivity_over_relaxation_time_1e18_per_ohm_m_s": {"300 K": [0.054, 0.54, 5.1, 41], "600 K": [0.047, 0.46, 4.5, 39], "900 K": [0.2, 0.46, 4.1, 36]}, "conductivity_over_relaxation_time_by_axis_1e18_per_ohm_m_s": {"best conducting": {"300 K": [0.071, 0.71, 7.1, 60], "600 K": [0.067, 0.66, 6.5, 56], "900 K": [0.27, 0.65, 5.8, 50]}, "second": {"300 K": [0.055, 0.54, 4.8, 38], "600 K": [0.044, 0.43, 4.2, 37], "900 K": [0.2, 0.43, 3.9, 35]}, "third": {"300 K": [0.037, 0.36, 3.3, 25], "600 K": [0.03, 0.29, 2.8, 24], "900 K": [0.12, 0.28, 2.5, 23]}}, "undoped_seebeck_coefficient_microvolt_per_K": {"600 K": -58, "900 K": -53}, "undoped_seebeck_coefficient_with_scattering_by_density_of_states_microvolt_per_K": {"600 K": 216, "900 K": 96}, "undoped_seebeck_coefficient_by_axis_microvolt_per_K": {"best conducting": {"600 K": -113, "900 K": -56}, "second": {"600 K": 50, "900 K": -23}, "third": {"600 K": -132, "900 K": -98}}, "undoped_conductivity_over_relaxation_time_1e18_per_ohm_m_s": {"600 K": 0.01, "900 K": 0.19}, "undoped_conductivity_over_relaxation_time_by_axis_1e18_per_ohm_m_s": {"best conducting": {"600 K": 0.013, "900 K": 0.26}, "second": {"600 K": 0.011, "900 K": 0.19}, "third": {"600 K": 0.0058, "900 K": 0.11}}, "undoped_carriers_of_each_sign_per_cm3": {"600 K": 1.1e+17, "900 K": 2.4e+18}, "fermi_level_above_the_conduction_band_bottom_eV": {"300 K": [-0.1, -0.04, 0.03, 0.17], "600 K": [-0.27, -0.15, -0.02, 0.17], "900 K": [-0.37, -0.27, -0.09, 0.15]}, "conductivity_mass_in_electron_masses": {"300 K": [0.52, 0.52, 0.56, 0.69], "600 K": [0.61, 0.61, 0.63, 0.72], "900 K": [0.68, 0.68, 0.69, 0.78]}, "seebeck_mass_in_electron_masses": {"300 K": [1.8, 1.8, 1.9, 1.8], "600 K": [1.9, 1.9, 1.9, 1.6], "900 K": [1.7, 1.7, 1.7, 1.5]}, "highest_power_factor_over_relaxation_time_1e10_W_per_m_K2_s": {"300 K": 21, "600 K": 44, "900 K": 58}, "doping_at_that_power_factor_per_cm3": {"300 K": 3e+20, "600 K": 4e+20, "900 K": 5e+20}, "seebeck_coefficient_at_that_power_factor_microvolt_per_K": {"300 K": -132, "600 K": -164, "900 K": -177}, "gap_of_these_bands_eV": 0.71}, "ground_state": {"method": "r²SCAN+rVV10", "program": "dft", "energy_above_hull_meV_per_atom": 45, "magnetic_order": "none"}, "notes_on_the_results": {"notes": ["The bands are r²SCAN's, corrected by a fit to HSE06's own levels at 36 k-points. Near the edges the fit misses a point that is left out of it by about 7 meV, on average.", "The bands have a gap of 0.71 eV, against a gap of 0.43 eV in r²SCAN with spin–orbit coupling. HSE06 was made self-consistent on a thin k-mesh, which can widen a narrow gap by about 0.05 eV.", "Within 0.3 eV of their bottom, the conduction bands have minima at a point near k = (0.86, 0.36, −0.38) (4 valleys), at the zone-boundary point k = (1, 0, 0) (one valley, 0.03 eV higher), at the zone-boundary point k = (0, 0, 0.5) (one valley, 0.07 eV higher) and at a point near k = (0.99, 0.47, −0.5) (2 valleys, 0.20 eV higher). Here k is in the reciprocal axes of the conventional cell. Valleys with a barrier of under 15 meV between them count as one. Where two bands cross, the interpolation can make the crossing look like a valley.", "The sums count the calculated bands' states within 1.2 eV of the band edges, with BoltzTraP2's limit on the Fermi function's argument (fd._FD_XMAX) set to 60. For the second set, our script finds the mean squared velocity at each energy in bins of 0.005 meV, on up to eight randomly shifted k-meshes.", "BoltzTraP2 interpolated the bands from 1,039 k-points that symmetry leaves distinct, and misses further points near the edges by about 1 meV. The crystal's lattice planes lie up to 10.2 Å apart, so each k-point near a band edge was put on a line of 12 across the zone, at right angles to those planes. As a check, the sums were repeated with lines of half as many, and with a Fourier series that is smoother from one line to the next, each time with other random shifts. That changes the given tables of Seebeck coefficients and conductivities by 3% or less, with a coefficient's size taken as at least 86 μV/K and at most 500.", "The undoped crystal's own electrons and holes change the coefficient by 10 μV/K or more up to 10¹⁸ per cm³ at 600 K and up to 10¹⁹ at 900 K, and the second set's often at heavier doping and lower temperature too. Those values hang on the gap, and on giving electrons and holes the same relaxation time.", "The undoped values hang on the gap, and the coefficient above all on the assumption that electrons and holes have the same relaxation time. At 600 and 900 K the two sets disagree even in its sign, so the bands alone don't settle it. At 300 K so few carriers cross the gap that they aren't given."]}, "run_times": {"this_property": ["r²SCAN single point, 2 runs (12 atoms): 10 s (36 k-points) and 36 s (135 k-points) on 4 vCPUs (AMD EPYC).", "r²SCAN single point with band energies, 2 runs (12 atoms, 80 k-points): 9 s (bands at 31 k-points) and 18 s (bands at 131 k-points) on 16 vCPUs (AMD EPYC).", "r²SCAN single point with band energies (12 atoms, 80 k-points, bands at 25 k-points): 25 s on 4 vCPUs (AMD EPYC).", "r²SCAN+SOC single point with band energies, 10 runs (12 atoms, 60 k-points): from 16 s (bands at 20 k-points) to 1.8 min (bands at 61 k-points) on 16 vCPUs, summing to 9.1 min.", "Gaussian-process model of a hybrid's correction to the bands, 3 runs: 1 to 2 s each on 4 vCPUs (Intel Xeon), summing to 5 s.", "HSE06+SOC single point with band energies, 5 runs (12 atoms, 15 k-points, bands at 6 k-points, light settings): 44 s to 2.5 min each on 32 vCPUs, summing to 9.1 min.", "r²SCAN+SOC single point with band energies, 9 runs (12 atoms, 60 k-points): from 57 s (bands at 67 k-points) to 2.1 min (bands at 66 k-points) on 16 vCPUs (Intel Xeon), summing to 15 min.", "BoltzTraP2, band interpolation and Boltzmann transport, 3 runs (12 atoms, 10 bands): from 23 s to 26 s (both of those: 1,039 irreducible k-points) on 4 vCPUs (AMD EPYC), summing to 73 s.", "BoltzTraP2, band interpolation and search for valleys (12 atoms, 10 bands, 446 irreducible k-points): 9 s on 4 vCPUs (AMD EPYC).", "Together these used 11 vCPU-hours."]}}